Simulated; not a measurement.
{"series": "Pairs of Al on a site of In with a defect on a site of O in bixbyite In2O3, at the charge +2", "what_changes": "the partner", "about": "These values are gathered from the members' own records, and the series may have further members that aren't given here. A pair of members is compared in the methods that have both. The methods disagree on it if two put it in opposite orders, each by more than any stated margin, and it's otherwise too close to tell if one is within that margin. Signs are counted likewise. A percentage is null where the mean size is within the margin. Agreement between methods doesn't show that they're right.", "quantities": [{"quantity": "the relaxation volume with the Fermi level tied to the conduction band's edge, in Å³", "methods_and_checks": ["Plane-wave PAW DFT, from supercells' stresses, with each method on its own lattice. Against measurements, and as a share of their mean size, HSE06 missed the volumes of 12 dopants in Si, Ge, GaAs and diamond by 20% on average, the pressure shifts of 16 levels in Si, Ge, GaAs and InP by 19%, and the traceless dipoles of 6 defects in Si and diamond by 26%, with every clear sign right. Most of those levels' shifts are largely the band's own. No other host was checked, and so no oxide or nitride."], "members": [{"member": "C on a site of O", "HSE06": 22.0, "DD-r²SCAN": 19.1, "r²SCAN": 26.1}, {"member": "N on a site of O", "HSE06": 10.2, "DD-r²SCAN": 9.5, "r²SCAN": 9.1}], "agreement": {"margin": 0.7, "all methods": {"on_each_member's_sign": {"agree": 2, "disagree": 0}, "on_each_pair's_order": {"agree": 1, "disagree": 0}}, "DD-r²SCAN against HSE06": {"on_each_member's_sign": {"agree": 2, "disagree": 0}, "on_each_pair's_order": {"agree": 1, "disagree": 0}, "mean_difference": -1.8, "mean_absolute_difference_as_percent_of_the_mean_size": 11.2, "mean_absolute_difference_in_changes_between_members_as_percent_of_their_mean_size": 18.6}, "r²SCAN against HSE06": {"on_each_member's_sign": {"agree": 2, "disagree": 0}, "on_each_pair's_order": {"agree": 1, "disagree": 0}, "mean_difference": 1.5, "mean_absolute_difference_as_percent_of_the_mean_size": 16.1, "mean_absolute_difference_in_changes_between_members_as_percent_of_their_mean_size": 44.1}}}]}